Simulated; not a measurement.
{"formula": "TiTa3S6", "space_group": "P6_322", "property": "Bader charges", "method": {"name": "r²SCAN, with Bader's analysis of the density", "program": "our DFT code", "known_error": "In our tests on over 100 crystals, our DFT code's and VASP's mean charges of an element differed by 0.01 e in the median, and by about 0.3 e at most, in perchlorates, where our DFT code's match a calculation with all the electrons."}, "notes": ["A Bader charge is not an oxidation state: in a salt it's usually smaller, and in an alloy it also counts how the atoms share the space.", "Our own script averages the atoms' charges, and gives any maximum of the density on a bond between two like atoms of a non-metal or metalloid to those atoms.", "Electrons between the atoms, as in an electride, count as an atom's unless the density has a maximum there.", "The values leave out spin–orbit coupling.", "The remaining notes are on the crystal's structure and ground state.", "Without a U, r²SCAN can turn an insulating sulfide or selenide with moments into a metal, as r²SCAN did GaV₄S₈ in our tests, though most such metals had no gap in HSE06 either.", "r²SCAN can give a metal moments that are too large, or that the real one lacks, and can choose the wrong order."], "caution": "The crystal's structure or ground state is in some doubt; see the notes after the results.", "values": {"mean_charges_e": {"Ti": 1.63, "Ta": 1.63, "S": -1.08}, "mean_basin_volumes_Å3": {"Ti": 10.1, "Ta": 13.3, "S": 21.8}}, "structure": {"cell": {"a": 5.756, "c": 12.579}, "sites": [["Ti", "2c", "1/3", "2/3", 0.25], ["Ta", "2a", 0, 0, 0], ["Ta", "4f", "1/3", "2/3", 0.5018], ["S", "12i", 0.0014, 0.3331, 0.125]], "relaxed_in": "r²SCAN", "starting_structure": "a guess, made by putting other elements into another crystal's structure, and relaxing or resizing it with learned potentials"}, "ground_state": {"method": "r²SCAN", "program": "our DFT code", "energy_above_hull_meV_per_atom": 0, "magnetic_order": "ferromagnetic", "kind_of_order_is_decided_in_this_method": false}, "notes_on_the_results": {"notes": ["The remaining notes are on the crystal's structure and ground state.", "The magnetic order is undecided, since the lowest states are too close to rank with confidence."]}, "run_times": {"this_property": ["Our DFT code, r²SCAN single point with Bader charges (20 atoms, 252 k-points, spin-polarised): 2.5 min on 16 vCPUs (Intel Xeon)."]}}